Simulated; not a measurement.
{"series": "Adsorption of the fluorocarbons on fluorinated monoclinic ZrO₂(-111), with 18.0 F per nm²", "what_changes": "the carbon frame", "about": "These values are gathered from the members' own records, and the series may have further members that aren't given here. A pair of members is compared in the methods that have both. The methods disagree on it if two put it in opposite orders, each by more than any stated margin, and it's otherwise too close to tell if one is within that margin. Signs are counted likewise. A percentage is null where the mean size is within the margin. Agreement between methods doesn't show that they're right.", "quantities": [{"quantity": "adsorption energy, in eV", "methods_and_checks": ["Plane-wave PAW DFT, with one adsorbate in a periodic slab's cell. A learned potential proposed the poses, r²SCAN+rVV10 relaxed the best, and the other functionals took its lowest structure, which they relaxed again on metals and left as it was elsewhere, so another form may be lower in them. Each value is for the lowest structure found in which the adsorbate stays whole, counted from the clean slab and the free adsorbate, and is negative for binding. A member that reacted in every start, or in effect in its lowest structure, is missing. Reactions weren't searched for and no barrier was calculated, so a member with no remark on a lower product may be only metastable too. Members can also differ in their cell, as each one's coverage shows, and unlike surfaces in their slab's thickness and in how fully they're ended."], "members": [{"member": "CF4", "note": "0.8 per nm²; no bond to the surface; counted from a metastable form of the clean slab; its class is unchecked against measurements", "r²SCAN+rVV10": -0.31, "rev-vdW-DF2": -0.18, "RPBE-D3": -0.07, "HSE06-D3": -0.2, "ωB97M-V": -0.29}, {"member": "C4F6", "note": "0.8 per nm²; F bonded to the surface's Zr at 2.69 Å; counted from a metastable form of the clean slab; its class is unchecked against measurements", "r²SCAN+rVV10": -0.66, "rev-vdW-DF2": -0.42, "RPBE-D3": -0.21, "HSE06-D3": -0.53, "ωB97M-V": -0.65}, {"member": "C4F8", "note": "0.8 per nm²; F partly bonded to the surface's Zr at 2.82 Å; counted from a metastable form of the clean slab; its class is unchecked against measurements", "r²SCAN+rVV10": -0.5, "rev-vdW-DF2": -0.3, "RPBE-D3": -0.13, "HSE06-D3": -0.36, "ωB97M-V": -0.5}], "agreement": {"margin": 0.05, "all methods": {"on_each_member's_sign": {"agree": 3, "disagree": 0}, "on_each_pair's_order": {"agree": 3, "disagree": 0}}, "rev-vdW-DF2 against r²SCAN+rVV10": {"on_each_member's_sign": {"agree": 3, "disagree": 0}, "on_each_pair's_order": {"agree": 3, "disagree": 0}, "mean_difference": 0.19, "mean_absolute_difference_as_percent_of_the_mean_size": 38.8, "mean_absolute_difference_in_changes_between_members_as_percent_of_their_mean_size": 31.4}, "RPBE-D3 against r²SCAN+rVV10": {"on_each_member's_sign": {"agree": 3, "disagree": 0}, "on_each_pair's_order": {"agree": 3, "disagree": 0}, "mean_difference": 0.353, "mean_absolute_difference_as_percent_of_the_mean_size": 72.1, "mean_absolute_difference_in_changes_between_members_as_percent_of_their_mean_size": 60.0}, "HSE06-D3 against r²SCAN+rVV10": {"on_each_member's_sign": {"agree": 3, "disagree": 0}, "on_each_pair's_order": {"agree": 3, "disagree": 0}, "mean_difference": 0.127, "mean_absolute_difference_as_percent_of_the_mean_size": 25.9, "mean_absolute_difference_in_changes_between_members_as_percent_of_their_mean_size": 8.6}, "ωB97M-V against r²SCAN+rVV10": {"on_each_member's_sign": {"agree": 3, "disagree": 0}, "on_each_pair's_order": {"agree": 3, "disagree": 0}, "mean_difference": 0.01, "mean_absolute_difference_as_percent_of_the_mean_size": 2.0, "mean_absolute_difference_in_changes_between_members_as_percent_of_their_mean_size": 5.7}}}]}